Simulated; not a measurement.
{"material": "P6₃mc InN(11-20) on F-43m CuBr(110)", "family": "junctions of semiconductors and insulators", "design": {"substrate": "CuBr", "film": "InN", "fit": 1}, "method": "One abrupt interface between two stoichiometric slabs in vacuum, at 0 K, with the film strained to the substrate. Indices are on the axes of each space group's standard setting. Each crystal was relaxed beforehand in r²SCAN+rVV10 in VASP. The learned potential PET-MAD ranked its faces and endings, and with D3 chose the arrangement, and but for magnetic metals and some other magnets set the film's thinning and inner displacements and each slab's far face, which DFT holds as they are. r²SCAN+rVV10 in our DFT code (PAW, 480 eV, dipole correction) relaxed up to 6 Å on each side of the interface, and the same atoms of each slab alone, for up to three pairs of endings. The values are those of the pair with the highest work of separation less the cost of its two cuts, which is the potential's less what the bare slabs gain in DFT. Band edges are those of the unstrained bulk crystals in HSE06, plus any spin–orbit shift from r²SCAN in VASP, lined up by the atoms' potentials in each slab's middle, and followed to the interface along any field there.", "check_against_measurements": {"summary": "The valence offsets were compared with published measurements on 103 pairs, whatever face was measured, and the conduction offsets on 40, many of them derived from measured gaps. They were 0.91 and 0.93 eV off (root mean square). Half of the valence offsets were within 0.38 eV, but 19 missed by over 1 eV, and the worst by 3.9 eV. Sorted afterwards, those with a face that is said to be made neutral by a partly filled plane, or with a warning of a field, did no better than predicting no change, and those with a gap of over 6 eV were about 1.2 eV off. The work and the dipole are unchecked. About a fifth of the library was added after this comparison: most of its magnets, ordered alloys and semimetals, every crystal of over 24 atoms, and those with Pr, Nd or a noble gas.", "properties": {"valence offset": {"bar": "missed, with a mean error in a change of 0.92 eV, against a bar of 0.35 and 1.76 for predicting no change", "least_change_taken_as_resolved": "0.95 eV"}, "conduction offset": {"bar": "missed, with a mean error in a change of 0.70 eV, against a bar of 0.35 and 1.42 for predicting no change", "least_change_taken_as_resolved": "0.95 eV"}}}, "known_limit": "Our DFT code often warns that a k-mesh, which is shifted off Γ, lacks the crystal's symmetry. For 107 bulk crystals with that warning, the HSE06 gaps were within 0.1 eV of VASP's. Its effect on the slabs is untested.", "warnings": ["Nothing tests how far the two crystals would react in time, or whether this interface could be grown. Other faces, endings or oxygen contents can give very different values."], "caution": "Some of these results are doubtful; see the notes after them.", "substrate": {"formula": "CuBr", "space_group": "F-43m", "lattice_lengths_A": [5.624, 5.624, 5.624], "face": "(110)", "cells_in_the_ending": 1, "outer_planes_before_relaxing": "CuBr, CuBr at 2.0 Å", "on_the_relaxed_bare_face": "each element's outermost atom lies at a depth of 0.0 Å for Br and 1.3 Å for Cu", "hse06_gap_eV": 2.19, "r2scan_rvv10_gap_without_spin_orbit_coupling_eV": 0.88, "spin_orbit_coupling_included": true, "bare_ionisation_energy_eV": 5.91, "bare_electron_affinity_eV": 3.73}, "film": {"formula": "InN", "space_group": "P6_3mc", "lattice_lengths_A": [3.54, 3.54, 5.723], "face": "(11-20)", "cells_in_the_ending": 1, "outer_planes_before_relaxing": "In₂N₂, In₂N₂ at 1.8 Å", "on_the_relaxed_bare_face": "each element's outermost atom lies at a depth of 0.0 Å for N and 0.2 Å for In", "note": "The lattice lengths are the unstrained crystal's, and the bare levels the strained film's.", "hse06_gap_eV": 0.68, "r2scan_rvv10_gap_without_spin_orbit_coupling_eV": 0.04, "spin_orbit_coupling_included": true, "bare_ionisation_energy_eV": 5.89, "bare_electron_affinity_eV": 5.21}, "fit": "2 cells of InN(11-20) on 3 of CuBr(110), with [0001] along [001], in 67.1 Å² and 176 atoms; the film is strained by −1.7% and −2.7% in the plane and +2.3% along its normal", "values": {"valence_offset_eV": -0.53, "conduction_offset_eV": -2.04, "work_of_separation_J_per_m2": 0.9, "shortest_distance_across_A": 1.84, "interface_dipole_eV": -0.56, "alignment": "staggered (type II), with the lower conduction edge in InN and the higher valence edge in CuBr"}, "standard_errors": {"valence_offset_eV": 0.2, "conduction_offset_eV": 0.2, "interface_dipole_eV": 0.2}, "definitions": {"valence_offset_eV": "The film's valence edge less the substrate's.", "conduction_offset_eV": "The film's conduction edge less the substrate's.", "work_of_separation_J_per_m2": "The energy to part the interface into two relaxed slabs, with the film still strained.", "shortest_distance_across_A": "The shortest distance between an atom of the substrate and one of the film.", "interface_dipole_eV": "How far joining raises the film's levels against the substrate's, from where a common vacuum level puts them.", "standard_errors": "Rough allowances for tied endings, a field in a slab, charge in r²SCAN's bands or a semimetal's gap on the k-mesh. They aren't statistical, and leave out the method's own error."}, "search": ["the learned potential PET-MAD, with D3's dispersion, relaxed 32 placings, and has a work of separation of 0.81 J/m² for this one", "CuBr ends, before relaxing and in one cell of its face, in CuBr, CuBr at 2.0 Å", "InN ends, before relaxing and in one cell of its face, in In₂N₂, In₂N₂ at 1.8 Å"], "other_endings": [], "bonding": "shortest distance across 1.84 Å (N–Cu, the film's atom first); contacts within 1.17 times their covalent radii and 0.7 Å of both atoms' shortest: N–Cu 4.5 per nm² at 1.84–1.89 Å, In–Br 3.0 per nm² at 2.83–2.93 Å", "structure": {"cell_A": [[0.0, 5.624, 0.0], [-11.929, 0.0, 0.0], [0.0, 0.0, 60.48]], "symbols": "Cu Br Cu Br Cu Br Cu Br Cu Br Cu Br Cu Br Cu Br Cu Br Cu Br Cu Br Cu Br Cu Br Cu Br Cu Br Cu Br Cu Br Cu Br Cu Br Cu Br Cu Br Cu Br Cu Br Cu Br Cu Br Cu Br Cu Br Cu Br Cu Br Cu Br Cu Br Cu Br Cu Br Cu Br Cu Br Cu Br In In N N In In N N In In N N In In N N In In N N In In N N In In N N In In N N In In N N In In N N In In N N In In N N In In N N In In N N In In N N In In N N In In N N In In N N In In N N In In N N In In N N In In N N In In N N In In N N In In N N In In N N", "substrate_atoms": 72, "positions_from_the_learned_potential_A": [[-5.94, 3.3, 8.52], [-7.93, 3.85, 7.26], [-7.94, 5.02, 9.3], [-5.95, 1.0, 9.4], [-5.96, 2.69, 11.08], [-7.95, 4.04, 11.5], [-7.95, 0.0, 13.33], [-5.96, 1.41, 13.33], [-5.96, 2.81, 15.32], [-7.95, 4.22, 15.32], [-7.95, 0.0, 17.31], [-5.96, 1.41, 17.31], [-5.96, 2.81, 19.3], [-7.95, 4.22, 19.3], [-7.95, 0.0, 21.29], [-5.96, 1.41, 21.29], [-5.96, 2.81, 23.28], [-7.95, 4.22, 23.28], [-8.05, 5.43, 25.38], [-5.96, 1.31, 25.16], [-5.6, 3.06, 26.81], [-7.58, 4.31, 27.38], [-7.03, 2.26, 30.18], [-5.6, 1.34, 28.73], [-1.96, 3.3, 8.52], [-3.95, 3.85, 7.26], [-3.96, 5.02, 9.3], [-1.97, 1.0, 9.4], [-1.98, 2.69, 11.08], [-3.97, 4.04, 11.5], [-3.98, 0.0, 13.33], [-1.99, 1.41, 13.33], [-1.99, 2.81, 15.32], [-3.98, 4.22, 15.32], [-3.98, 0.0, 17.31], [-1.99, 1.41, 17.31], [-1.99, 2.81, 19.3], [-3.98, 4.22, 19.3], [-3.98, 0.0, 21.29], [-1.99, 1.41, 21.29], [-1.99, 2.81, 23.28], [-3.98, 4.22, 23.28], [-4.39, 5.1, 25.57], [-2.19, 1.27, 25.15], [-0.97, 2.19, 26.94], [-3.57, 4.09, 27.58], [-4.18, 5.0, 29.72], [-1.37, 0.92, 29.0], [-9.92, 3.3, 8.52], [-11.91, 3.85, 7.26], [-11.91, 5.02, 9.3], [-9.93, 1.0, 9.4], [-9.94, 2.69, 11.08], [-11.92, 4.04, 11.5], [0.0, 0.0, 13.33], [-9.94, 1.41, 13.33], [-9.94, 2.81, 15.32], [0.0, 4.22, 15.32], [-11.93, 0.0, 17.31], [-9.94, 1.41, 17.31], [-9.94, 2.81, 19.3], [-11.93, 4.22, 19.3], [0.0, 0.0, 21.29], [-9.94, 1.41, 21.29], [-9.94, 2.81, 23.28], [0.0, 4.22, 23.28], [-0.13, 0.1, 25.43], [-9.92, 1.3, 25.12], [-9.47, 3.02, 26.79], [-11.6, 4.12, 27.13], [-11.41, 0.38, 30.19], [-9.52, 1.57, 28.77], [-2.16, 5.07, 52.97], [-3.81, 2.26, 52.97], [-1.9, 3.04, 53.22], [-4.07, 0.23, 53.22], [-4.98, 5.21, 51.4], [-0.99, 2.4, 51.4], [-4.94, 3.06, 51.36], [-1.04, 0.25, 51.35], [-1.98, 5.2, 49.53], [-3.99, 2.39, 49.53], [-1.95, 3.05, 49.56], [-4.02, 0.24, 49.56], [-4.96, 5.21, 47.74], [-1.02, 2.4, 47.74], [-4.94, 3.06, 47.74], [-1.03, 0.25, 47.74], [-1.97, 5.21, 45.93], [-4.0, 2.4, 45.93], [-1.96, 3.06, 45.93], [-4.01, 0.25, 45.93], [-4.96, 5.21, 44.12], [-1.02, 2.4, 44.12], [-4.94, 3.06, 44.12], [-1.03, 0.25, 44.12], [-1.97, 5.21, 42.31], [-4.0, 2.4, 42.31], [-1.96, 3.06, 42.31], [-4.01, 0.25, 42.31], [-4.96, 5.21, 40.5], [-1.02, 2.4, 40.5], [-4.94, 3.06, 40.5], [-1.03, 0.25, 40.5], [-1.97, 5.21, 38.69], [-4.0, 2.4, 38.69], [-1.96, 3.06, 38.69], [-4.01, 0.25, 38.69], [-4.96, 5.21, 36.88], [-1.02, 2.4, 36.88], [-4.94, 3.06, 36.88], [-1.03, 0.25, 36.88], [-2.02, 5.21, 35.11], [-4.01, 2.4, 35.06], [-1.98, 3.07, 35.09], [-4.06, 0.25, 35.03], [-4.93, 5.19, 33.18], [-1.06, 2.42, 33.26], [-4.92, 3.04, 33.2], [-1.03, 0.28, 33.33], [-1.9, 5.14, 31.53], [-3.86, 2.36, 31.43], [-1.91, 3.07, 31.46], [-3.93, 0.22, 31.4], [-8.13, 5.07, 52.97], [-9.77, 2.26, 52.97], [-7.87, 3.04, 53.22], [-10.04, 0.23, 53.22], [-10.95, 5.21, 51.4], [-6.96, 2.4, 51.4], [-10.9, 3.06, 51.36], [-7.0, 0.25, 51.35], [-7.95, 5.2, 49.53], [-9.95, 2.39, 49.53], [-7.92, 3.05, 49.56], [-9.99, 0.24, 49.56], [-10.92, 5.21, 47.74], [-6.98, 2.4, 47.74], [-10.91, 3.06, 47.74], [-6.99, 0.25, 47.74], [-7.94, 5.21, 45.93], [-9.96, 2.4, 45.93], [-7.93, 3.06, 45.93], [-9.97, 0.25, 45.93], [-10.92, 5.21, 44.12], [-6.98, 2.4, 44.12], [-10.91, 3.06, 44.12], [-6.99, 0.25, 44.12], [-7.94, 5.21, 42.31], [-9.96, 2.4, 42.31], [-7.93, 3.06, 42.31], [-9.97, 0.25, 42.31], [-10.92, 5.21, 40.5], [-6.98, 2.4, 40.5], [-10.91, 3.06, 40.5], [-6.99, 0.25, 40.5], [-7.94, 5.21, 38.69], [-9.96, 2.4, 38.69], [-7.93, 3.06, 38.69], [-9.97, 0.25, 38.69], [-10.92, 5.21, 36.88], [-6.98, 2.4, 36.88], [-10.91, 3.06, 36.88], [-6.99, 0.25, 36.88], [-7.91, 5.21, 35.07], [-9.95, 2.4, 35.09], [-7.91, 3.06, 35.06], [-9.94, 0.25, 35.09], [-10.97, 5.2, 33.37], [-6.94, 2.41, 33.27], [-10.93, 3.06, 33.28], [-6.99, 0.25, 33.21], [-8.08, 5.23, 31.51], [-9.94, 2.35, 31.55], [-7.97, 3.12, 31.5], [-10.11, 0.21, 31.53]], "relaxed_positions_A": [[-5.94, 3.3, 8.52], [-7.93, 3.85, 7.26], [-7.94, 5.02, 9.3], [-5.95, 1.0, 9.4], [-5.96, 2.69, 11.08], [-7.95, 4.04, 11.5], [-7.95, 0.0, 13.33], [-5.96, 1.41, 13.33], [-5.96, 2.81, 15.32], [-7.95, 4.22, 15.32], [-7.95, 0.0, 17.31], [-5.96, 1.41, 17.31], [-5.96, 2.81, 19.3], [-7.95, 4.22, 19.3], [-7.95, 0.0, 21.29], [-5.96, 1.41, 21.29], [-5.96, 2.81, 23.28], [-7.95, 4.22, 23.28], [-8.01, 5.48, 25.35], [-5.94, 1.32, 25.17], [-5.6, 3.09, 26.78], [-7.59, 4.34, 27.37], [-7.02, 2.27, 30.22], [-5.59, 1.37, 28.76], [-1.96, 3.3, 8.52], [-3.95, 3.85, 7.26], [-3.96, 5.02, 9.3], [-1.97, 1.0, 9.4], [-1.98, 2.69, 11.08], [-3.97, 4.04, 11.5], [-3.98, 0.0, 13.33], [-1.99, 1.41, 13.33], [-1.99, 2.81, 15.32], [-3.98, 4.22, 15.32], [-3.98, 0.0, 17.31], [-1.99, 1.41, 17.31], [-1.99, 2.81, 19.3], [-3.98, 4.22, 19.3], [-3.98, 0.0, 21.29], [-1.99, 1.41, 21.29], [-1.99, 2.81, 23.28], [-3.98, 4.22, 23.28], [-4.33, 5.11, 25.56], [-2.22, 1.27, 25.16], [-0.89, 2.11, 26.91], [-3.59, 4.1, 27.61], [-4.19, 5.0, 29.74], [-1.36, 0.94, 29.01], [-9.92, 3.3, 8.52], [-11.91, 3.85, 7.26], [-11.91, 5.02, 9.3], [-9.93, 1.0, 9.4], [-9.94, 2.69, 11.08], [-11.92, 4.04, 11.5], [0.0, 0.0, 13.33], [-9.94, 1.41, 13.33], [-9.94, 2.81, 15.32], [0.0, 4.22, 15.32], [-11.93, 0.0, 17.31], [-9.94, 1.41, 17.31], [-9.94, 2.81, 19.3], [-11.93, 4.22, 19.3], [0.0, 0.0, 21.29], [-9.94, 1.41, 21.29], [-9.94, 2.81, 23.28], [0.0, 4.22, 23.28], [-0.14, 0.1, 25.36], [-9.92, 1.31, 25.14], [-9.52, 3.08, 26.77], [-11.66, 4.14, 27.13], [-11.4, 0.33, 30.18], [-9.56, 1.66, 28.81], [-2.16, 5.04, 52.98], [-3.81, 2.23, 52.98], [-1.9, 3.02, 53.24], [-4.07, 0.2, 53.24], [-4.98, 5.18, 51.41], [-0.99, 2.37, 51.41], [-4.93, 3.04, 51.37], [-1.04, 0.22, 51.37], [-1.98, 5.18, 49.54], [-3.99, 2.37, 49.54], [-1.95, 3.03, 49.58], [-4.02, 0.21, 49.58], [-4.96, 5.19, 47.76], [-1.01, 2.37, 47.76], [-4.94, 3.04, 47.76], [-1.02, 0.22, 47.76], [-1.97, 5.19, 45.95], [-4.0, 2.37, 45.95], [-1.96, 3.04, 45.95], [-4.01, 0.22, 45.95], [-4.96, 5.19, 44.13], [-1.01, 2.37, 44.13], [-4.94, 3.04, 44.13], [-1.02, 0.22, 44.13], [-1.97, 5.19, 42.32], [-4.0, 2.37, 42.32], [-1.96, 3.04, 42.32], [-4.01, 0.22, 42.32], [-4.96, 5.19, 40.51], [-1.01, 2.37, 40.51], [-4.94, 3.04, 40.51], [-1.02, 0.22, 40.51], [-1.97, 5.19, 38.7], [-4.0, 2.37, 38.7], [-1.96, 3.04, 38.7], [-4.01, 0.22, 38.7], [-4.96, 5.19, 36.89], [-1.01, 2.37, 36.89], [-4.94, 3.04, 36.89], [-1.02, 0.22, 36.89], [-2.02, 5.19, 35.11], [-4.01, 2.38, 35.06], [-1.98, 3.04, 35.11], [-4.06, 0.22, 35.05], [-4.93, 5.18, 33.18], [-1.06, 2.39, 33.27], [-4.92, 3.02, 33.2], [-1.03, 0.25, 33.34], [-1.89, 5.14, 31.52], [-3.89, 2.36, 31.39], [-1.92, 3.06, 31.48], [-3.93, 0.21, 31.41], [-8.13, 5.04, 52.98], [-9.77, 2.23, 52.98], [-7.86, 3.02, 53.24], [-10.04, 0.2, 53.24], [-10.94, 5.18, 51.41], [-6.96, 2.37, 51.41], [-10.9, 3.04, 51.37], [-7.0, 0.22, 51.37], [-7.95, 5.18, 49.54], [-9.95, 2.37, 49.54], [-7.91, 3.03, 49.58], [-9.98, 0.21, 49.58], [-10.92, 5.19, 47.76], [-6.98, 2.37, 47.76], [-10.91, 3.04, 47.76], [-6.99, 0.22, 47.76], [-7.94, 5.19, 45.95], [-9.96, 2.37, 45.95], [-7.92, 3.04, 45.95], [-9.97, 0.22, 45.95], [-10.92, 5.19, 44.13], [-6.98, 2.37, 44.13], [-10.91, 3.04, 44.13], [-6.99, 0.22, 44.13], [-7.94, 5.19, 42.32], [-9.96, 2.37, 42.32], [-7.92, 3.04, 42.32], [-9.97, 0.22, 42.32], [-10.92, 5.19, 40.51], [-6.98, 2.37, 40.51], [-10.91, 3.04, 40.51], [-6.99, 0.22, 40.51], [-7.94, 5.19, 38.7], [-9.96, 2.37, 38.7], [-7.92, 3.04, 38.7], [-9.97, 0.22, 38.7], [-10.92, 5.19, 36.89], [-6.98, 2.37, 36.89], [-10.91, 3.04, 36.89], [-6.99, 0.22, 36.89], [-7.91, 5.19, 35.07], [-9.95, 2.37, 35.09], [-7.92, 3.04, 35.08], [-9.94, 0.23, 35.11], [-10.96, 5.18, 33.37], [-6.94, 2.4, 33.28], [-10.93, 3.03, 33.29], [-6.99, 0.24, 33.22], [-8.06, 5.22, 31.49], [-9.97, 2.36, 31.52], [-7.99, 3.12, 31.54], [-10.09, 0.19, 31.54]], "largest_force_eV_per_A": 0.015}, "notes_on_the_results": {"warnings": ["r²SCAN all but closes InN's gap, so its edges are less sure.", "In r²SCAN's narrower gaps the two crystals' bands overlap, so charge that passes between them may make the offsets too small.", "The joined cell has rearranged, moving an atom of Cu in CuBr by 2.6 Å, and another search could end elsewhere.", "Alone, the slab of CuBr has rearranged, moving an atom of Cu by 1.2 Å. Its bare levels are that slab's, and the work is measured against it."]}, "run_times": ["structure search with the learned potential PET-MAD and D3 (176 atoms): 740 s on 16 vCPUs (AMD EPYC).", "r²SCAN+rVV10 potentials and edges of a bulk crystal in our DFT code, 2 runs (2 to 4 atoms): 4 to 6 s each on 16 vCPUs (AMD EPYC).", "HSE06 band edges of a bulk crystal in our DFT code, 2 runs (2 to 4 atoms): 6 s each on 16 vCPUs (AMD EPYC).", "r²SCAN+rVV10 relaxation of a slab in our DFT code, 3 runs (72 to 176 atoms): 129 to 891 s each on 16 vCPUs (Intel Xeon).", "r²SCAN+rVV10 single point of a slab in our DFT code, 3 runs (72 to 176 atoms): 120 to 519 s each on 16 vCPUs (Intel Xeon)."]}